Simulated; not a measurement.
{"formula": "AgB3O5", "space_group": "Pna2_1", "property": "band gap", "method": {"name": "HSE06, without phonons or spin–orbit coupling, but for the values that name the coupling", "program": "dft", "known_error": "In our tests on crystals other than halides to which it gave 4 to 6 eV, HSE06 missed 14 measured band gaps by 0.4 eV on average, nearly always too narrow, and 28 edges of absorption by as much, either way."}, "notes": ["The remaining notes are on the crystal's structure and ground state.", "A crystal with this formula and space group has been made, but this one began from another, predicted structure, and needn't have the same arrangement of atoms."], "structure": {"cell": {"a": 9.129, "b": 7.917, "c": 5.105}, "sites": [["Ag", "4a", 0.0533, 0.0542, 0], ["B", "4a", 0.0143, 0.6437, 0.1378], ["B", "4a", 0.1804, 0.4266, 0.9623], ["B", "4a", 0.1773, 0.7199, 0.7818], ["O", "4a", 0.0783, 0.4909, 0.1567], ["O", "4a", 0.0703, 0.764, 0.965], ["O", "4a", 0.1028, 0.3078, 0.7856], ["O", "4a", 0.1997, 0.8376, 0.5914], ["O", "4a", 0.2428, 0.5662, 0.7997]], "relaxed_in": "r²SCAN", "starting_structure": "a guess, made by putting other elements into another crystal's structure, and relaxing or resizing it with learned potentials"}, "values": {"band_gap_eV": 4.52, "gap_type": "direct", "valence_top_at": "Γ", "conduction_bottom_at": "Γ", "least_direct_gap_eV": 4.52, "band_gap_with_spin_orbit_eV": 4.48}, "ground_state": {"method": "r²SCAN", "program": "dft", "energy_above_hull_meV_per_atom": 0, "band_gap_eV": 3.17, "magnetic_order": "none"}, "notes_on_the_results": {"notes": ["The gap with spin–orbit coupling is HSE06's, less the 0.04 eV that the coupling takes from the gap in r²SCAN on this structure."]}, "run_times": {"this_property": ["HSE06 single point with band energies (36 atoms, 16 k-points, bands at 4 k-points): 28 s on 16 vCPUs (AMD EPYC).", "r²SCAN+SOC single point with band energies (36 atoms, 24 k-points, with a search for the band edges over many further k-points): 1.9 min on 16 vCPUs (AMD EPYC).", "Together these used 38 vCPU-minutes.", "Of these, the runs added for a study of the band edges with spin–orbit coupling (methods run: r²SCAN+SOC) used 30 vCPU-minutes.", "A calculation may also rest on runs that weren't added for it."]}}